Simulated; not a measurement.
{"formula": "La5Al2Ge2", "space_group": "Cmce", "property": "plasma frequency and Fermi velocity", "method": {"name": "r²SCAN", "program": "The DFT code and BoltzTraP2 26.3.1", "known_error": "In our tests on 28 metals, its plasma frequencies missed the measured ones by 13% in the median and were mostly too high, most of all in the magnets Fe and FeSn, at 1.7 and 2.6 times the measured."}, "notes": ["BoltzTraP2 interpolated the bands from 475 irreducible k-points. The sums over the Fermi surface are at 300 K, without spin–orbit coupling. The plasma frequency is Drude's, unscreened. All electrons are taken to have one mean free path λ, which isn't calculated. Correlations that make electrons heavier are left out."], "structure": {"cell": {"a": 16.199, "b": 8.165, "c": 8.258}, "sites": [["La", "4a", 0, 0, 0], ["La", "16g", 0.1485, 0.1735, 0.331], ["Al", "8f", 0, 0.1118, 0.6124], ["Ge", "8d", 0.1982, 0, 0]], "relaxed_in": "r²SCAN", "starting_structure": "a guess, made by putting other elements into a known structure and scaling its cell"}, "values": {"plasma_frequency_eV": 1.93, "rms_fermi_velocity_1e5_m_per_s": 2.87, "resistivity_times_mean_free_path_1e-16_ohm_m2": 41.2, "lowest_plasma_frequency_eV": 0.84, "highest_plasma_frequency_eV": 2.48, "resistivity_times_mean_free_path_along_best_axis_1e-16_ohm_m2": 26.3, "resistivity_times_mean_free_path_along_worst_axis_1e-16_ohm_m2": 158}, "ground_state": {"method": "r²SCAN", "program": "dft", "energy_above_hull_meV_per_atom": 66, "magnetic_order": "none"}, "notes_on_the_results": {"notes": ["The plasma frequency is 2.48 eV along b, 2.08 along c and 0.84 along a, with a root mean square of 1.93. On their own k-mesh, these sums have 0.52 states per eV and atom at the Fermi level.", "The resistivity times λ is 26.3 × 10⁻¹⁶ Ω m² along b, 35.1 along c and 158 along a, with a harmonic mean of 41.2."]}, "run_times": {"this_property": ["r²SCAN single point with band energies, 7 runs (18 atoms, 90 k-points): from 24 s (bands at 36 k-points) to 67 s (bands at 320 k-points) on 16 vCPUs (AMD EPYC), summing to 5.5 min.", "BoltzTraP2, band interpolation and Boltzmann transport, 4 runs (18 atoms, 11 bands): from 3 s (36 irreducible k-points) to 3 s (475 irreducible k-points) on 4 vCPUs (AMD EPYC), summing to 12 s.", "Together these used 89 vCPU-minutes."]}}